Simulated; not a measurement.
{"formula": "Ra2HgF6", "space_group": "Immm", "property": "effective masses", "method": {"name": "r²SCAN without spin–orbit coupling or phonons, as the bare bands' conductivity masses, averaged over each edge's carriers at 300 K", "program": "The DFT code and BoltzTraP2 26.3.1"}, "notes": ["A carrier's mass is the harmonic mean over directions.", "The distance to the next band is the least at one k-point, among the states within 0.1 eV of the edge.", "Spin–orbit coupling on its heavy atoms can change the masses markedly.", "Coordinates of k are in the reciprocal axes of the conventional cell.", "The remaining notes are on the crystal's structure and ground state.", "Nearly all the compounds of Ra from which the hull is built are copies of like elements' compounds, so a missing competing phase is likelier than usual.", "The gap of a halide in r²SCAN is typically 25 to 35% too narrow, by our tests.", "With spin–orbit coupling a gap in r²SCAN is usually too narrow, so it needn't be nearer the real one than the gap without."], "caution": "Some of these results are doubtful; see the notes after them.", "structure": {"cell": {"a": 4.369, "b": 6.126, "c": 12.785}, "sites": [["Ra", "4i", 0, 0, 0.3378], ["Hg", "2a", 0, 0, 0], ["F", "4h", 0, 0.2793, 0.5], ["F", "8l", 0, 0.2325, 0.1513]], "relaxed_in": "r²SCAN", "starting_structure": "a guess, made by putting other elements into another crystal's structure, with its cell estimated from like compounds, by learned potentials and a fit to DFT's volumes"}, "values": {"electron_mass_mₑ": 0.69, "electron_masses_by_direction_mₑ": {"along a": 0.61, "along b": 0.72, "along c": 0.77}, "electron_density_of_states_mass_mₑ": 0.67, "effective_density_of_conduction_states_at_300_K_per_cm3": 1.4e+19, "conduction_bottom_at": "Γ", "distance_to_the_next_conduction_band_eV": 3.94, "hole_mass_mₑ": 5.9, "hole_masses_by_direction_mₑ": {"along a": 2.8, "along b": 8.9, "along c": 24}, "hole_density_of_states_mass_mₑ": 11, "effective_density_of_valence_states_at_300_K_per_cm3": 9e+20, "valence_top_at": "zone-boundary point k = (0.5, 0, 0.5)", "distance_to_the_next_valence_band_eV": 0.0}, "ground_state": {"method": "r²SCAN", "program": "dft", "energy_above_hull_meV_per_atom": 51, "magnetic_order": "none"}, "notes_on_the_results": {"on_the_method": {"known_error": "We have no test on bands as narrow as its holes', whose masses depend strongly on the functional, and whose real carriers often hop as small polarons, while in our tests the electrons' masses of 12 semiconductors were 8% off HSE06's."}}, "run_times": {"this_property": ["r²SCAN single point with band energies, 2 runs (9 atoms, 48 k-points): 26 s (bands at 120 k-points) and 33 s (bands at 65 k-points) on 4 vCPUs (Intel Xeon).", "r²SCAN single point with band energies, 3 runs (9 atoms, 48 k-points): from 15 s (bands at 320 k-points) to 20 s (bands at 289 k-points) on 16 vCPUs (Intel Xeon), summing to 51 s.", "BoltzTraP2, band interpolation and Boltzmann transport (9 atoms, 6 bands, 438 irreducible k-points): 6 s on 4 vCPUs (AMD EPYC).", "Together these used 18 vCPU-minutes."]}}